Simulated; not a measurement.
{"formula": "Ag2GeTeO6", "space_group": "P-31c", "property": "effective masses", "method": {"name": "r²SCAN without spin–orbit coupling or phonons, as the bare bands' conductivity masses, averaged over each edge's carriers at 300 K", "program": "The DFT code and BoltzTraP2 26.3.1"}, "notes": ["A carrier's mass is the harmonic mean over directions.", "The distance to the next band is the least at one k-point, among the states within 0.1 eV of the edge.", "Spin–orbit coupling on its heavy atoms can change the masses markedly.", "The remaining notes are on the crystal's structure and ground state.", "r²SCAN puts Cu's and Ag's filled d levels too high, so such a compound's gap is typically 0.8 to 1.5 eV too narrow, and can close."], "caution": "Some of these results are doubtful; see the notes after them.", "structure": {"cell": {"a": 5.117, "c": 11.317}, "sites": [["Ag", "4f", "1/3", "2/3", 0.535], ["Ge", "2c", "1/3", "2/3", 0.25], ["Te", "2a", 0, 0, 0.25], ["O", "12i", 0.0539, 0.3393, 0.1545]], "relaxed_in": "r²SCAN", "starting_structure": "a guess, made by putting other elements into another crystal's structure, and relaxing or resizing it with learned potentials"}, "values": {"electron_mass_mₑ": 0.27, "electron_density_of_states_mass_mₑ": 0.26, "effective_density_of_conduction_states_at_300_K_per_cm3": 3.4e+18, "conduction_bottom_at": "Γ", "distance_to_the_next_conduction_band_eV": 1.63, "hole_mass_mₑ": 2.1, "hole_masses_by_direction_mₑ": {"in the ab plane": 3.5, "along c": 1.1}, "hole_density_of_states_mass_mₑ": 5.3, "effective_density_of_valence_states_at_300_K_per_cm3": 3.1e+20, "valence_top_at": "Γ", "distance_to_the_next_valence_band_eV": 0.0}, "ground_state": {"method": "r²SCAN", "program": "dft", "energy_above_hull_meV_per_atom": 0, "magnetic_order": "none"}, "notes_on_the_results": {"notes": ["Two bands meet at the valence top, to within 5 meV.", "The gap of these bands, 0.60 eV, is well under HSE06's with spin–orbit coupling, 1.72, so a light band's mass is probably too light."], "on_the_method": {"known_error": "These bands' gap is far from HSE06's, which our tests don't cover, and a light band's mass can then be off by a factor of two or more."}}, "run_times": {"this_property": ["r²SCAN single point with band energies, 6 runs (20 atoms, 108 k-points): from 7 s (bands at 35 k-points) to 33 s (bands at 320 k-points) on 16 vCPUs (AMD EPYC), summing to 1.7 min.", "BoltzTraP2, band interpolation and Boltzmann transport (20 atoms, 5 bands, 573 irreducible k-points): 33 s on 4 vCPUs (AMD EPYC).", "Together these used 30 vCPU-minutes."]}}